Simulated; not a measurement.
{"material": "P6/mmm ZrB₂(11-20) on P4₂/nmc ZrO₂(001)", "family": "metals on semiconductors and insulators", "design": {"substrate": "ZrO2 P4_2/nmc", "film": "ZrB2", "fit": 1}, "method": "One abrupt interface between two stoichiometric slabs in vacuum, at 0 K, with the film strained to the substrate. Each crystal was relaxed beforehand in r²SCAN+rVV10 in VASP. The learned potential PET-MAD ranked its faces and endings, and with D3 chose the arrangement, and but for a ferromagnet set the film's thinning and inner displacements and each slab's far face, which DFT holds as they are. r²SCAN+rVV10 in our DFT code (PAW, 480 eV, dipole correction) relaxed up to 6 Å on each side of the interface, and the same atoms of each slab alone, for up to three pairs of endings. The values are those of the pair with the highest work of separation less what its two cuts cost in the potential. Band edges are those of the unstrained bulk crystals in HSE06, plus any spin–orbit shift from r²SCAN in VASP, lined up by the atoms' potentials in each slab's middle, and followed to the interface along any field there.", "check_against_measurements": {"summary": "The barriers were compared with published measurements on 249 pairs, whatever face was measured and with a pair's two barriers related by its measured gap, and were 0.45 eV off for electrons and 0.53 for holes (root mean square), with the largest misses on wide gaps. Their differences between two substrates under one metal beat predicting none, though for electrons only narrowly without the gaps of over 5 eV, but those between two metals on one substrate didn't: they were 0.44 eV off against 0.38, though 70% of those measured at 0.2 eV or more had the right sign. The works were compared with those of 62 pairs, mostly from liquid drops on ceramics or glass and then raised by 28% (the median by which the solid metals' calculated surface energies exceed their liquids' measured surface tensions), and were 0.76 J/m² too high on average, most of all on nitrides, SiC and diamond, and their differences were worse than predicting none (1.04 against 0.54 J/m²). The dipole is unchecked. Where two metals' barriers were calculated to differ by 0.65 eV or more, the measured difference was typically a third of that, so a ranking of metals is the calculation's, and may not hold in real contacts. The 25 electron barriers that were calculated at 0.6 eV or less, with 1.5 eV or more for holes, were 0.5 eV too low on average. About a fifth of the library was added after this comparison: most of its magnets, ordered alloys and semimetals, every crystal of over 24 atoms, and those with Pr, Nd or a noble gas. Eleven electron barriers with those metals, seven of them Cr's, were then 0.77 eV off, or 0.43 without Cr on BN, which was 2.2 eV too low. Three more were stopped unfinished.", "properties": {"electron barrier": {"bar": "missed, with an error in a change of substrate of 0.63 eV, against a bar of 0.40 and 1.31 for predicting no change", "least_change_taken_as_resolved": "0.65 eV"}, "hole barrier": {"bar": "missed, with an error in a change of substrate of 0.80 eV, against a bar of 0.40 and 1.71 for predicting no change", "least_change_taken_as_resolved": "0.8 eV"}}, "failed": {"a barrier's change between two metals on one substrate": "an error of 0.44 eV, against a bar of 0.40 and 0.38 for predicting no change", "work of separation": "an error in a change of 1.04 J/m², against a bar of 0.45 and 0.54 for predicting no change"}}, "known_limit": "Against measurements of liquid metals on crystals with a gap, this method's works of separation did worse than predicting no change. They are those of ideal, clean faces, and can be many times the measured ones, above all on diamond, SiC and nitrides.", "warnings": ["Nothing tests whether the two crystals would react, or whether this interface could be grown. Other faces, endings or oxygen contents can give very different values."], "substrate": {"formula": "ZrO2", "space_group": "P4_2/nmc", "lattice_lengths_A": [3.596, 3.596, 5.201], "face": "(001)", "cells_in_the_ending": 1, "outer_planes_before_relaxing": "O, Zr at 1.0 Å, O at 2.1 Å, O at 2.6 Å", "hse06_gap_eV": 5.69, "spin_orbit_coupling_included": true, "bare_ionisation_energy_eV": 8.89, "bare_electron_affinity_eV": 3.2}, "film": {"formula": "ZrB2", "space_group": "P6/mmm", "lattice_lengths_A": [3.165, 3.165, 3.547], "face": "(11-20)", "cells_in_the_ending": 1, "outer_planes_before_relaxing": "ZrB₂, ZrB₂ at 1.6 Å", "bare_work_function_eV": 4.04}, "fit": "2 cells of ZrB₂(11-20) on 3 of ZrO₂(001), with [0001] along [100], in 38.8 Å² and 111 atoms; the film is strained by +1.4% and −1.6% in the plane and −0.2% along its normal", "values": {"electron_barrier_eV": 1.68, "hole_barrier_eV": 4.02, "work_of_separation_J_per_m2": 2.34, "shortest_distance_across_A": 2.01, "interface_dipole_eV": -0.83}, "standard_errors": {}, "definitions": {"electron_barrier_eV": "The substrate's conduction edge less the Fermi level.", "hole_barrier_eV": "The Fermi level less the substrate's valence edge.", "work_of_separation_J_per_m2": "The energy to part the interface into two relaxed slabs, with the film still strained.", "shortest_distance_across_A": "The shortest distance between an atom of the substrate and one of the film.", "interface_dipole_eV": "How far joining raises the film's levels against the substrate's, from where a common vacuum level puts them."}, "search": ["the learned potential PET-MAD, with D3's dispersion, relaxed 32 placings, and has a work of separation of 2.27 J/m² for this one", "ZrO₂ ends, before relaxing and in one cell of its face, in O, Zr at 1.0 Å, O at 2.1 Å, O at 2.6 Å", "ZrB₂ ends, before relaxing and in one cell of its face, in ZrB₂, ZrB₂ at 1.6 Å"], "other_endings": [], "bonding": "shortest distance across 2.01 Å (Zr–O, the film's atom first); contacts within 1.17 times their covalent radii and 0.7 Å of both atoms' shortest: Zr–O 7.7 per nm² at 2.01–2.19 Å, B–Zr 5.2 per nm² at 2.91–2.92 Å", "structure": {"cell_A": [[3.596, 0.0, 0.0], [0.0, 10.788, 0.0], [0.0, 0.0, 44.8]], "symbols": "O Zr O O Zr O O Zr O O Zr O O Zr O O Zr O O Zr O O Zr O O Zr O O Zr O O Zr O O Zr O O Zr O O Zr O O Zr O O Zr O O Zr O O Zr O O Zr O O Zr O O Zr O Zr B B Zr B B Zr B B Zr B B Zr B B Zr B B Zr B B Zr B B Zr B B Zr B B Zr B B Zr B B Zr B B Zr B B Zr B B Zr B B", "substrate_atoms": 63, "positions_from_the_learned_potential_A": [[1.78, 0.01, 7.11], [1.78, 1.8, 8.06], [3.58, 1.81, 9.0], [1.78, 0.01, 9.73], [3.58, 0.0, 10.7], [3.59, 1.8, 11.7], [1.8, 0.0, 12.31], [1.8, 1.8, 13.32], [0.0, 1.8, 14.36], [1.8, 0.0, 14.88], [0.0, 0.0, 15.92], [0.0, 1.8, 16.96], [1.8, 0.0, 17.48], [1.8, 1.8, 18.52], [3.6, 1.84, 19.57], [1.78, 0.03, 20.13], [3.58, 0.01, 21.15], [3.42, 1.82, 22.15], [1.62, 0.01, 22.79], [1.65, 1.77, 23.81], [3.44, 1.34, 24.64], [1.78, 3.6, 7.11], [1.78, 5.4, 8.06], [3.58, 5.4, 9.0], [1.78, 3.6, 9.73], [3.58, 3.6, 10.7], [3.59, 5.4, 11.7], [1.8, 3.6, 12.31], [1.8, 5.39, 13.32], [0.0, 5.39, 14.36], [1.8, 3.6, 14.88], [0.0, 3.6, 15.92], [0.0, 5.39, 16.96], [1.8, 3.6, 17.48], [1.8, 5.39, 18.52], [0.0, 5.42, 19.55], [1.79, 3.62, 20.14], [0.01, 3.58, 21.11], [3.41, 5.4, 22.11], [1.58, 3.57, 22.88], [1.67, 5.41, 23.68], [3.46, 5.49, 24.58], [1.78, 7.2, 7.11], [1.78, 9.0, 8.06], [3.58, 9.0, 9.0], [1.78, 7.2, 9.73], [3.58, 7.19, 10.7], [3.59, 8.99, 11.7], [1.8, 7.19, 12.31], [1.8, 8.99, 13.32], [0.0, 8.99, 14.36], [1.8, 7.19, 14.88], [0.0, 7.19, 15.92], [0.0, 8.99, 16.96], [1.8, 7.19, 17.48], [1.8, 8.99, 18.52], [3.6, 9.0, 19.57], [1.79, 7.22, 20.14], [0.01, 7.23, 21.11], [3.42, 8.99, 22.15], [1.58, 7.24, 22.87], [1.66, 9.04, 23.82], [3.45, 9.5, 24.64], [3.46, 2.73, 37.69], [1.66, 4.58, 37.55], [1.66, 0.88, 37.55], [3.46, 0.03, 36.08], [1.66, 1.84, 36.08], [1.66, 3.62, 36.08], [3.46, 2.73, 34.5], [1.66, 4.53, 34.49], [1.66, 0.93, 34.49], [3.46, 0.03, 32.92], [1.66, 1.83, 32.92], [1.66, 3.63, 32.92], [3.46, 2.73, 31.35], [1.66, 4.53, 31.35], [1.66, 0.93, 31.34], [3.46, 0.03, 29.76], [1.66, 1.83, 29.78], [1.66, 3.62, 29.78], [3.46, 2.73, 28.2], [1.66, 4.53, 28.19], [1.66, 0.92, 28.16], [3.46, 5.43, 26.6], [1.66, 1.9, 26.75], [1.66, 3.57, 26.68], [3.46, 8.12, 37.69], [1.66, 9.97, 37.55], [1.66, 6.27, 37.55], [3.46, 5.43, 36.08], [1.66, 7.23, 36.08], [1.66, 9.01, 36.08], [3.46, 8.12, 34.5], [1.66, 9.92, 34.49], [1.66, 6.32, 34.49], [3.46, 5.43, 32.92], [1.66, 7.23, 32.92], [1.66, 9.02, 32.92], [3.46, 8.13, 31.35], [1.66, 9.92, 31.34], [1.66, 6.33, 31.35], [3.46, 5.43, 29.78], [1.66, 7.23, 29.79], [1.66, 9.03, 29.78], [3.46, 8.12, 28.21], [1.66, 9.94, 28.16], [1.66, 6.32, 28.2], [3.45, 0.03, 26.38], [1.66, 7.28, 26.7], [1.66, 8.95, 26.76]], "relaxed_positions_A": [[1.78, 0.01, 7.11], [1.78, 1.8, 8.06], [3.58, 1.81, 9.0], [1.78, 0.01, 9.73], [3.58, 0.0, 10.7], [3.59, 1.8, 11.7], [1.8, 0.0, 12.31], [1.8, 1.8, 13.32], [0.0, 1.8, 14.36], [1.8, 0.0, 14.88], [0.0, 0.0, 15.92], [0.0, 1.8, 16.96], [1.8, 0.0, 17.48], [1.8, 1.8, 18.52], [3.59, 1.82, 19.54], [1.78, 0.01, 20.12], [3.58, 0.02, 21.16], [3.51, 1.82, 22.13], [1.7, 0.02, 22.77], [1.68, 1.77, 23.82], [3.48, 1.34, 24.63], [1.78, 3.6, 7.11], [1.78, 5.4, 8.06], [3.58, 5.4, 9.0], [1.78, 3.6, 9.73], [3.58, 3.6, 10.7], [3.59, 5.4, 11.7], [1.8, 3.6, 12.31], [1.8, 5.39, 13.32], [0.0, 5.39, 14.36], [1.8, 3.6, 14.88], [0.0, 3.6, 15.92], [0.0, 5.39, 16.96], [1.8, 3.6, 17.48], [1.8, 5.39, 18.52], [-0.0, 5.39, 19.52], [1.79, 3.6, 20.13], [0.0, 3.58, 21.12], [3.51, 5.41, 22.07], [1.69, 3.58, 22.85], [1.69, 5.41, 23.66], [3.49, 5.47, 24.55], [1.78, 7.2, 7.11], [1.78, 9.0, 8.06], [3.58, 9.0, 9.0], [1.78, 7.2, 9.73], [3.58, 7.19, 10.7], [3.59, 8.99, 11.7], [1.8, 7.19, 12.31], [1.8, 8.99, 13.32], [0.0, 8.99, 14.36], [1.8, 7.19, 14.88], [0.0, 7.19, 15.92], [0.0, 8.99, 16.96], [1.8, 7.19, 17.48], [1.8, 8.99, 18.52], [3.59, 8.98, 19.54], [1.79, 7.2, 20.12], [-0.0, 7.24, 21.12], [3.51, 9.0, 22.13], [1.69, 7.25, 22.84], [1.68, 9.05, 23.81], [3.48, 9.48, 24.63], [3.48, 2.72, 37.7], [1.68, 4.57, 37.56], [1.68, 0.87, 37.56], [3.48, 0.03, 36.09], [1.68, 1.83, 36.09], [1.68, 3.61, 36.09], [3.48, 2.72, 34.51], [1.68, 4.52, 34.5], [1.68, 0.92, 34.5], [3.48, 0.03, 32.93], [1.68, 1.82, 32.93], [1.68, 3.62, 32.93], [3.48, 2.72, 31.36], [1.68, 4.52, 31.35], [1.68, 0.92, 31.34], [3.48, 0.03, 29.75], [1.68, 1.82, 29.76], [1.68, 3.62, 29.77], [3.48, 2.73, 28.18], [1.68, 4.53, 28.17], [1.68, 0.91, 28.14], [3.48, 5.42, 26.56], [1.68, 1.89, 26.72], [1.68, 3.56, 26.67], [3.48, 8.12, 37.7], [1.68, 9.97, 37.56], [1.68, 6.26, 37.56], [3.48, 5.42, 36.09], [1.68, 7.23, 36.09], [1.68, 9.01, 36.09], [3.48, 8.12, 34.51], [1.68, 9.92, 34.5], [1.68, 6.32, 34.5], [3.48, 5.42, 32.93], [1.68, 7.22, 32.93], [1.68, 9.01, 32.93], [3.48, 8.12, 31.36], [1.68, 9.92, 31.34], [1.68, 6.32, 31.35], [3.48, 5.42, 29.79], [1.68, 7.22, 29.78], [1.68, 9.02, 29.76], [3.48, 8.11, 28.19], [1.68, 9.93, 28.15], [1.68, 6.31, 28.18], [3.48, 0.02, 26.36], [1.68, 7.28, 26.69], [1.68, 8.94, 26.73]], "largest_force_eV_per_A": 0.022}, "run_times": ["structure search with the learned potential PET-MAD and D3 (111 atoms): 233 s on 16 vCPUs (AMD EPYC).", "r²SCAN+rVV10 potentials and edges of a bulk crystal in our DFT code (6 atoms): 4 s on 16 vCPUs (AMD EPYC).", "HSE06 band edges of a bulk crystal in our DFT code (6 atoms): 6 s on 16 vCPUs (AMD EPYC).", "r²SCAN+rVV10 relaxation of a slab in our DFT code, 3 runs (48 to 111 atoms): 36 to 221 s each on 16 vCPUs (AMD EPYC, Intel Xeon).", "r²SCAN+rVV10 single point of a slab in our DFT code, 3 runs (48 to 111 atoms): 35 to 242 s each on 16 vCPUs (AMD EPYC, Intel Xeon)."]}